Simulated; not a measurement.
{"reaction": "Ru(tmm)(CO)2 + Si2H6 → Ru(SiH3)2(tmm)(CO)2", "what": "Oxidative addition in the gas: the metal inserts into the Si–SiH3 bond of Si2H6.", "abbreviations": {"tmm": "trimethylenemethane, C4H6"}, "about": "One reaction of two uncharged molecules in the gas. The first is a precursor for atomic layer or chemical vapour deposition, a fragment of one or the product of its earlier exchanges, and the other a co-reactant, etchant, by-product or radical that it may meet. Such reactions run where doses overlap, and are only analogues of those on a surface. The reaction was listed by rule, so the same pair may react faster in another way, and its molecules may never have been made. Each is taken as a monomer, though some, such as BH3 and many of Al's, dimerise. Formulas show which atoms are joined, and no multiple bonds.", "method": {"program": "PySCF 2.15.1, in Gaussian basis sets with density fitting. Elements beyond Kr have scalar-relativistic core potentials, and lighter ones no relativity.", "search": "The learned potential OrbMol-v2 searched each molecule's shapes, conformers and spins. It sought the path from random guesses with the bonds half made, and by drawing the free molecules together, and followed each saddle down on both sides. Isomers of one complex are taken to interconvert freely.", "structures": "The lowest few forms of each molecule and the lowest path's saddles were relaxed in ωB97X-D3(BJ), in def2-TZVP with def2-SVP on C and H. So were that path's intermediates, and the reactants' complex and the deepest one where the potential binds them by over 34 kJ/mol, in one whole spin. That functional also gave the harmonic vibrations (by finite differences), the dipoles, the Mayer bond orders and the Hirshfeld charges, whose free atoms are spherical, spin-restricted Hartree–Fock ones.", "energies": "Single points on those structures in def2-TZVPD, with no counterpoise correction. ωB97M-V is the main method, and each molecule has the spin that is lowest in it. Open shells are unrestricted, and so is a singlet saddle, pair's complex or molecule with a partly filled d shell, where ωB97X-D3(BJ) finds that lower. Those states were tested for stability only in that functional, from which the others start. The d⁰ molecules of Cr, Ru and Os were tested too, unless a doubt says otherwise, but are taken as open shells only where all four functionals prefer that by 8 kJ/mol or more, since exact exchange favours it. Other singlet molecules are restricted and untested. r²SCAN has no exact exchange, and usually puts barriers too low. Spin–orbit coupling is left out, but for the levels of free O, OH and halogen atoms, which are from separate first-order PBE0 runs in our DFT code.", "thermal_terms": "Ideal gases at 1 bar, of rigid rotors with unscaled harmonic vibrations, each in one conformer. The entropy of modes under about 100 cm⁻¹ is damped by Grimme's formula. All the methods share these terms.", "rates": "Transition-state theory from the free reactants over each saddle, with Eckart's tunnelling. That is in series with their meeting, as hard spheres 5 Å across, and with the products' parting, by detailed balance with such a meeting (or for a single product, with its falling apart at kT/h). They're forward rates, in the limit of high pressure, with any complex in a steady state. An error of 10 kJ/mol changes one eightfold at 300 °C. The shared entropies' error can be tenfold too, and isn't in the spread."}, "known_errors": ["Against measurements on small molecules, ωB97M-V missed three of our five marks. Its reaction enthalpies are off by 7 kJ/mol on average (8%) in 27 cases with no transition metal, which passed, and by 20 (24%) in 14 with one, which missed. Its 16 rates of abstraction are off threefold on average, which passed. Its 12 other rates are off twentyfold, and their changes between like cases by 106%, which missed. The worst are its only two of transition metals: Ti(NMe2)4 with NH3 is ten million times too slow, for no known reason, and Fe(CO)4 with H2, which changes spin, 20,000 times too fast. Its 20 activation energies are off by 7 kJ/mol (42%), which missed. In that order CCSD(T), which lacks that Ti case, is off by 6%, 16%, elevenfold, eightfold and 21%. Four more cases have no calculated rate. Nearly all the rates are of silanes and germanes, and none is of Mo, W, Ru, Rh or Ir, nor of an exchange between centres, a silylation, an addition to an oxo or a transfer of O.", "In 47 random cases with a rate, most of them small, a separate search from other random starts gave one over ten times higher in 1 (2%), by 300,000 times, and over ten times lower in 2.", "DFT refines only the potential's lowest saddle for a stage, unless that fails. "], "molecules": {"Ru(tmm)(CO)2": {"spin": "singlet", "charges_e": ["Ru +0.34"], "dipole_D": 1.52, "symmetry_number": 1}, "Si2H6": {"spin": "singlet", "reacting_bonds": ["Si–Si 2.33 Å, order 0.95"], "charges_e": ["Si +0.20"], "dipole_D": 0.0, "symmetry_number": 6}, "Ru(SiH3)2(tmm)(CO)2": {"spin": "singlet", "reacting_bonds": ["Ru–Si 2.44 Å, order 0.68", "Ru–Si 2.44 Å, order 0.66"], "charges_e": ["Ru +0.26"], "dipole_D": 3.17, "symmetry_number": 1}}, "the_parted_bond_in_the_product": "Si–Si 2.75 Å, order 0.32", "reaction_enthalpy_at_298_K_kJ_mol": {"ωB97M-V": -140.7, "PW6B95-D3(BJ)": -127.8, "PBE0-D3(BJ)": -136.0, "r²SCAN-D4": -126.3, "range": "14.4 kJ/mol, 11% of their mean size", "signs": "agree"}, "of_which_zero_point_kJ_mol": 14.2, "reaction_entropy_at_298_K_J_mol_K": -183.8, "ωB97M-V_reaction_free_energy_at_1_bar_kJ_mol": {"100 °C": -71.8, "200 °C": -53.1, "300 °C": -34.4, "400 °C": -15.9}, "paths": [{"whole_spin": "singlet", "tries": 176, "path": "The lowest found. A lower one may exist.", "stages": [{"saddle_between": "the reactants' complex and the product, by descents on the potential, whose saddle is like this one", "imaginary_mode_cm-1": "364i", "enthalpy_over_the_free_reactants_at_298_K_kJ_mol": {"ωB97M-V": -25.2, "PW6B95-D3(BJ)": -28.1, "PBE0-D3(BJ)": -29.5, "r²SCAN-D4": -26.2, "range": "4.3 kJ/mol, 16% of their mean size", "signs": "agree"}, "of_which_zero_point_kJ_mol": 6.3, "entropy_at_298_K_J_mol_K": -173.9, "parting": ["Si–Si 2.36 Å, order 0.86"], "forming": ["Ru–Si 2.83 Å, order 0.25", "Ru–Si 3.04 Å, order 0.16"], "charge_on_the_first_reactants_atoms_e": 0.04, "structure_Å": "Ru 0.00 0.00 0.00; C 0.07 -0.70 -2.01; H -0.87 -1.08 -2.39; H 0.95 -1.30 -2.25; C 0.24 0.74 -1.90; C -0.94 1.40 -1.42; H -0.86 2.46 -1.14; H -1.91 1.09 -1.81; C 1.47 1.10 -1.27; H 1.62 2.15 -0.98; H 2.38 0.54 -1.51; C 1.23 -1.29 0.71; O 1.99 -2.08 1.04; C -1.55 -1.04 0.37; O -2.46 -1.73 0.44; Si 0.45 2.03 1.92; H 0.60 2.12 3.39; H 0.55 3.38 1.30; H 1.57 1.19 1.44; Si -1.84 1.44 1.94; H -2.73 1.52 0.77; H -2.19 2.62 2.80; H -2.11 0.24 2.77"}], "lowest_complexes_found": [{"what": "the reactants' complex", "enthalpy_over_the_free_reactants_at_298_K_kJ_mol": {"ωB97M-V": -117.6, "PW6B95-D3(BJ)": -109.7, "PBE0-D3(BJ)": -121.3, "r²SCAN-D4": -114.3, "range": "11.6 kJ/mol, 10% of their mean size", "signs": "agree"}, "entropy_at_298_K_J_mol_K": -165.1, "parting": ["Si–Si 2.32 Å, order 0.94"], "forming": ["Ru–Si 2.50 Å, order 0.54", "Ru–Si 3.87 Å, order 0.02"], "other_bonds_between_the_two": ["Ru–H 1.67 Å, order 0.44"], "charge_on_the_first_reactants_atoms_e": 0.1}]}], "rates": {"°C": [100, 200, 300, 400], "log10_rate_constant_cm3_per_molecule_and_s": {"ωB97M-V": [-12.0, -12.6, -13.0, -13.2], "PW6B95-D3(BJ)": [-11.6, -12.3, -12.7, -13.0], "PBE0-D3(BJ)": [-11.4, -12.2, -12.6, -12.9], "r²SCAN-D4": [-11.9, -12.5, -12.9, -13.1], "range": [0.6, 0.4, 0.4, 0.3]}, "ωB97M-V_log10_chance_per_collision": [-2.5, -3.2, -3.6, -3.8], "ωB97M-V_limited_at_300_°C_by": "a saddle", "ωB97M-V_tunnelling_factor_at_the_highest_saddle": [1.0, 1.0, 1.0, 1.0]}, "doubts": ["A single product has to lose its energy in collisions, so at a reactor's low pressure the rate can be far lower, or the product may fall apart in another way.", "Some of these results are doubtful; see the notes after them."], "notes_on_the_results": {"doubts": ["Its highest saddle lies below the free reactants in electronic energy, where transition-state theory overstates the rate. No barrier was sought on the way into the complex before it.", "In the product the parted bond is only 0.42 Å longer than it was, so some of it remains, as a bridge or as in a σ complex."]}, "run_times": ["search over shapes, conformers and spins, with the learned potential OrbMol-v2, 3 runs (8 to 23 atoms): 16 to 188 s each on 4 vCPUs (AMD EPYC, Intel Xeon).", "ωB97X-D3(BJ) relaxations and vibrations, and single points in four functionals, in PySCF (15 atoms): 1,134 s on 8 vCPUs (AMD EPYC).", "ωB97X-D3(BJ) relaxations and vibrations, and single points in four functionals, in PySCF (8 atoms): 60 s on 4 vCPUs (AMD EPYC).", "ωB97X-D3(BJ) relaxations and vibrations, and single points in four functionals, in PySCF (23 atoms): 4,089 s on 16 vCPUs (AMD EPYC).", "search for a reaction's path, with the learned potential OrbMol-v2, 2 runs (23 atoms): 659 to 1,383 s each on 16 vCPUs (AMD EPYC, Intel Xeon).", "ωB97X-D3(BJ) saddle search and vibrations, and single points in four functionals, in PySCF (23 atoms): 1,533 s on 16 vCPUs (AMD EPYC).", "ωB97X-D3(BJ) relaxation of a complex, its vibrations, and single points in four functionals, in PySCF (23 atoms): 2,188 s on 16 vCPUs (AMD EPYC)."]}